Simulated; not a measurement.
{"property": "how strain changes a point defect's energies", "host": "β-Si3N4", "formula": "Si3N4", "defect": "Al on a site of Si paired with an interstitial O", "symbol": "Al_Si–O_i", "method": "Plane-wave PAW DFT, in a supercell of 168 sites with one k-point away from Γ, Gaussian smearing of 0.01 eV and no symmetry, at 0 K and without vibrations, dispersion or spin–orbit coupling. Each charge starts from its own lowest site, structure and spin, which a search of many sites, rebonded shapes and random moves had found in r²SCAN and HSE06, without strain and with an older build. HSE06 relaxed the atoms to 0.005 eV/Å without strain, and to 0.01 at each strain of the series. DD-r²SCAN and r²SCAN each moved the atoms again, without strain. Each method has its own lattice and elastic constants, and its cutoff's middle is 510 eV in HSE06, 570 eV in DD-r²SCAN and 570 eV in r²SCAN. DD-r²SCAN is a dielectric-dependent global hybrid on r²SCAN, whose 24.8% of exact exchange is the inverse of r²SCAN's optical permittivity. Each relaxed cell was searched for lower electronic states, with an open shell's net spin held. A strained one starts from the unstrained structure and magnetic order, so another form may come lower under strain. Dipoles come from the stress less the perfect supercell's, averaged over the defect's own symmetry. Charged formation energies have Kumagai and Oba's correction, with r²SCAN's static permittivity and its slope in the strain. Their dipoles take the band edge's own slope, in place of the program's estimated offset.", "known_error": "Against measurements, and as a share of their mean size, HSE06 missed the volumes of 12 dopants in Si, Ge, GaAs and diamond by 20% on average, the pressure shifts of 16 levels in Si, Ge, GaAs and InP by 19%, and the traceless dipoles of 6 defects in Si and diamond by 26%, with every clear sign right. Most of those levels' shifts are largely the band's own. No other host was checked, and so no oxide or nitride.", "definitions": "Strain and stress are positive in tension. The conventional cell's a lies along x and its b in the plane of x and y, and tensors are listed as xx, yy, zz, yz, xz and xy. The elastic dipole is minus the formation energy's slope in the strain, with the atoms' chemical potentials fixed. The relaxation volume is that energy's slope in the pressure, where 1 Å³ is 6.24 meV/GPa. It's the crystal's change of volume at a fixed number of sites. An atom's listed neighbours are only its nearest, and may leave out bonds that are over about a tenth longer. A charged defect's values depend on where its electrons go, and have the Fermi level tied to the valence band's top unless they name the conduction band. Where a strain splits either edge, dipoles and slopes take its mean, while the series takes the highest valence state and the lowest conduction one. Under biaxial strain the crystal is a film on the named plane with a free face, and under uniaxial stress a bar along the named direction with free sides, both by linear elasticity. Planes or directions that are alike in HSE06 are listed apart where another method tells them apart. They may be alike only by chance. Otherwise that method's state has less symmetry, or a slight distortion was averaged away in HSE06, and then which of them is singled out is arbitrary. Slopes are for the printed orientation under each equivalent plane or direction. The series takes at each sign the one that lowers the energy most, as if the defect could turn. Each charge is oriented and turned by itself, so the difference of two charges' printed slopes needn't be a level's. The values hold only for the printed form and its copies under the host's symmetry. Any form on an unlike site or along an unlike bond wasn't strained, though it can lie close in energy and have slopes of the other sign.", "notes": ["By the search it can also take the charge -3, at which it wasn't strained.", "All the methods share a supercell and k-point that needn't have the host's symmetry. Where an unpaired electron has nearly equal orbitals to choose from, that can pick one or turn the dipole."], "host_crystal": {"space_group": "P6_3/m", "a_b_c_Å": {"HSE06": [7.598, 7.598, 2.903], "DD-r²SCAN": [7.566, 7.566, 2.892], "r²SCAN": [7.605, 7.605, 2.906]}, "volume_per_atom_Å3": {"HSE06": 10.36, "DD-r²SCAN": 10.24, "r²SCAN": 10.4}, "bulk_modulus_GPa": {"HSE06": 257, "DD-r²SCAN": 269, "r²SCAN": 254}, "elastic_constants_in_HSE06_GPa": {"C11": 439, "C12": 199, "C13": 116, "C33": 571, "C44": 109, "C66": 120}, "band_gap_eV": {"HSE06": 5.78, "DD-r²SCAN": 7.01, "r²SCAN": 4.99}, "gap_under_pressure_meV_per_GPa": {"HSE06": 13.8, "DD-r²SCAN": 14.1, "r²SCAN": 14.4}, "dipole_to_add_per_unit_charge_for_the_conduction_band_in_HSE06_eV": [-4.3, -4.3, 21.1, 0.0, 0.0, 0.0]}, "states": [{"charge": 1, "net_spin_μB": 2, "structure_in_HSE06": {"point_group_within_0.04_Å": "1", "in_words": "One Al has 4 N at 1.79 to 1.95 Å and 1 O at 1.92 Å, and lies 0.15 Å from a site of Si, which in the perfect crystal has 4 neighbours at a mean 1.73 Å. One O lies between the sites, with 1 N at 1.44 Å and 1 Al at 1.92 Å. The largest moments, in μB, are 0.56 on N, 0.40 on O and 0.37 on N.", "nearest_atoms_Å": ["Al 0.59 0.74 -0.14", "O -0.59 -0.74 0.14", "N 0.76 -1.20 -0.05", "N -0.17 1.22 -1.68", "N -0.18 1.16 1.47", "N 2.37 1.34 -0.10"]}, "Bader_charges_and_volumes_in_HSE06": "Al +2.52 e and 3.4 Å³; O -0.63 e and 12.3 Å³; the perfect host's N -2.39 e and 15.7 Å³; the perfect host's Si +3.19 e and 3.2 Å³", "elastic_dipole_eV": {"HSE06": [13.5, 13.3, 8.8, -1.7, 0.0, 0.0], "DD-r²SCAN": [13.4, 13.9, 9.9, -1.7, -0.1, -0.1], "r²SCAN": [10.6, 11.5, 11.8, -1.3, -0.2, -0.3]}, "relaxation_volume_Å3": {"HSE06": 7.5, "DD-r²SCAN": 7.4, "r²SCAN": 7.1}, "relaxation_volume_with_the_Fermi_level_at_the_conduction_band_Å3": {"HSE06": 9.7, "DD-r²SCAN": 9.7, "r²SCAN": 9.4}, "slopes_of_the_formation_energy": {"meV_per_%_of_biaxial_strain": {"(0 0 1)": {"HSE06": -232, "DD-r²SCAN": -233, "r²SCAN": -175}}, "meV_per_%_of_strain_under_uniaxial_stress": {"[1 0 0]": {"HSE06": -69, "DD-r²SCAN": -63, "r²SCAN": -44}, "[1 1 0]": {"HSE06": -67, "DD-r²SCAN": -68, "r²SCAN": -50}, "[0 1 0]": {"HSE06": -66, "DD-r²SCAN": -70, "r²SCAN": -58}}}}, {"charge": 0, "net_spin_μB": 1, "structure_in_HSE06": {"point_group_within_0.04_Å": "1", "in_words": "One Al has 4 N at 1.80 to 1.99 Å and 1 O at 2.00 Å, and lies 0.17 Å from a site of Si, which in the perfect crystal has 4 neighbours at a mean 1.73 Å. One O lies between the sites, with 1 N at 1.43 Å and 1 Al at 2.00 Å. The largest moments, in μB, are 0.45 on O and 0.32 on N.", "nearest_atoms_Å": ["Al 0.63 0.76 0.14", "O -0.63 -0.77 -0.14", "N 0.71 -1.22 0.06", "N 2.34 1.31 0.10", "N -0.20 1.17 1.69", "N -0.21 1.12 -1.46"]}, "Bader_charges_and_volumes_in_HSE06": "Al +2.52 e and 3.5 Å³; O -0.58 e and 12.2 Å³", "elastic_dipole_eV": {"HSE06": [10.4, 10.0, 13.1, 1.7, -0.1, 0.3], "DD-r²SCAN": [10.6, 10.2, 13.3, 1.9, -0.1, 0.4], "r²SCAN": [9.5, 10.5, 13.4, 1.3, 0.0, -0.4]}, "relaxation_volume_Å3": {"HSE06": 6.9, "DD-r²SCAN": 6.7, "r²SCAN": 7.0}, "slopes_of_the_formation_energy": {"meV_per_%_of_biaxial_strain": {"(0 0 1)": {"HSE06": -152, "DD-r²SCAN": -155, "r²SCAN": -146}}, "meV_per_%_of_strain_under_uniaxial_stress": {"[1 0 0]": {"HSE06": -47, "DD-r²SCAN": -47, "r²SCAN": -35}, "[1 1 0]": {"HSE06": -46, "DD-r²SCAN": -48, "r²SCAN": -41}, "[0 1 0]": {"HSE06": -38, "DD-r²SCAN": -38, "r²SCAN": -51}}}}, {"charge": -1, "net_spin_μB": 0, "structure_in_HSE06": {"point_group_within_0.1_Å": "m", "in_words": "One Al has 4 N at 1.84 to 1.95 Å and 1 O at 1.88 Å, and lies 0.15 Å from a site of Si, which in the perfect crystal has 4 neighbours at a mean 1.73 Å. One O lies between the sites, with 1 N at 1.48 Å and 1 Al at 1.88 Å.", "nearest_atoms_Å": ["Al 0.56 0.75 0.00", "O -0.56 -0.75 0.00", "N 0.85 -1.18 0.00", "N -0.13 1.33 -1.59", "N -0.13 1.33 1.59", "N 2.33 1.39 0.00"]}, "Bader_charges_and_volumes_in_HSE06": "Al +2.53 e and 3.4 Å³; O -0.88 e and 13.2 Å³", "elastic_dipole_eV": {"HSE06": [7.3, 10.6, 14.7, 0.0, 0.0, -3.1], "DD-r²SCAN": [7.2, 11.0, 15.0, 0.0, 0.0, -3.2], "r²SCAN": [7.0, 10.8, 14.5, 0.0, 0.0, -3.0]}, "relaxation_volume_Å3": {"HSE06": 6.7, "DD-r²SCAN": 6.5, "r²SCAN": 6.7}, "relaxation_volume_with_the_Fermi_level_at_the_conduction_band_Å3": {"HSE06": 4.5, "DD-r²SCAN": 4.3, "r²SCAN": 4.4}, "slopes_of_the_formation_energy": {"meV_per_%_of_biaxial_strain": {"(0 0 1)": {"HSE06": -120, "DD-r²SCAN": -122, "r²SCAN": -121}}, "meV_per_%_of_strain_under_uniaxial_stress": {"[1 0 0]": {"HSE06": -11, "DD-r²SCAN": -8, "r²SCAN": -8}, "[1 1 0]": {"HSE06": -8, "DD-r²SCAN": -10, "r²SCAN": -11}, "[0 1 0]": {"HSE06": -85, "DD-r²SCAN": -88, "r²SCAN": -86}}}}], "levels": [{"transition": "(+1/0)", "notes": ["In r²SCAN it lies outside the gap."], "above_the_valence_band_eV": {"HSE06": 0.06, "DD-r²SCAN": 0.6, "r²SCAN": -0.21}, "growth_of_its_distance_from_the_valence_band_meV_per_GPa": {"HSE06": -3, "DD-r²SCAN": -4, "r²SCAN": -1}, "growth_of_its_distance_from_the_conduction_band_meV_per_GPa": {"HSE06": 17, "DD-r²SCAN": 19, "r²SCAN": 15}}, {"transition": "(0/-1)", "above_the_valence_band_eV": {"HSE06": 0.71, "DD-r²SCAN": 1.17, "r²SCAN": 0.26}, "growth_of_its_distance_from_the_valence_band_meV_per_GPa": {"HSE06": -1, "DD-r²SCAN": -1, "r²SCAN": -2}, "growth_of_its_distance_from_the_conduction_band_meV_per_GPa": {"HSE06": 15, "DD-r²SCAN": 15, "r²SCAN": 16}}], "agreement_of_the_methods": "Each of the defect's volumes and slopes has 3 methods. Of the 20 that aren't close to zero, they agree on every sign, and their range is a median 16% of the largest size. They agree on the order of the charges' volumes.", "series_in_HSE06": {"hydrostatic_pressure": {"volume_change_%": [-1.5, 0.0, 1.5], "pressure_GPa": [3.96, 0.0, -3.74], "band_gap_eV": [5.837, 5.784, 5.731], "charge_+1": {"change_in_formation_energy_meV": [179, 0, -180], "the_same_at_the_conduction_band_meV": [233, 0, -232], "mean_distance_from_Al_to_its_4_nearest_N_Å": [1.85, 1.861, 1.872], "mean_distance_from_O_to_its_1_nearest_N_Å": [1.443, 1.443, 1.443]}, "charge_0": {"change_in_formation_energy_meV": [167, 0, -167], "mean_distance_from_Al_to_its_4_nearest_N_Å": [1.847, 1.858, 1.87], "mean_distance_from_O_to_its_1_nearest_N_Å": [1.429, 1.428, 1.427]}, "charge_-1": {"change_in_formation_energy_meV": [160, 0, -162], "mean_distance_from_Al_to_its_4_nearest_N_Å": [1.861, 1.873, 1.886], "mean_distance_from_O_to_its_1_nearest_N_Å": [1.479, 1.479, 1.479]}, "(+1/0)_above_the_valence_band_eV": [0.049, 0.061, 0.074], "(0/-1)_above_the_valence_band_eV": [0.7, 0.706, 0.711]}, "biaxial_strain_on_(0 0 1)": {"strain_%": [-2.0, -1.0, 0.0, 1.0, 2.0], "stress_GPa": [-12.24, -6.02, 0.0, 5.8, 11.34], "volume_change_per_unit_strain": 1.59, "band_gap_eV": [5.433, 5.61, 5.784, 5.918, 5.763], "rise_of_the_valence_top_beyond_its_mean_slope_meV": [2, 1, 0, 1, 4], "charge_+1": {"change_in_formation_energy_meV": [444, 228, 0, -238, -483], "the_same_at_the_conduction_band_meV": [93, 54, 0, -103, -504], "mean_distance_from_Al_to_its_4_nearest_N_Å": [1.84, 1.85, 1.861, 1.872, 1.884], "mean_distance_from_O_to_its_1_nearest_N_Å": [1.448, 1.445, 1.443, 1.439, 1.435]}, "charge_0": {"change_in_formation_energy_meV": [297, 150, 0, -153, -310], "mean_distance_from_Al_to_its_4_nearest_N_Å": [1.837, 1.847, 1.858, 1.87, 1.884], "mean_distance_from_O_to_its_1_nearest_N_Å": [1.434, 1.432, 1.428, 1.423, 1.417]}, "charge_-1": {"change_in_formation_energy_meV": [222, 115, 0, -123, -257], "mean_distance_from_Al_to_its_4_nearest_N_Å": [1.847, 1.86, 1.873, 1.887, 1.903], "mean_distance_from_O_to_its_1_nearest_N_Å": [1.479, 1.479, 1.479, 1.479, 1.478]}, "(+1/0)_above_the_valence_band_eV": [-0.086, -0.016, 0.061, 0.146, 0.234], "notes": ["At -2% and -1%, (+1/0) lies in the valence band, so the charge +1 isn't stable in the gap there, though the supercell holds it."], "(0/-1)_above_the_valence_band_eV": [0.632, 0.671, 0.706, 0.736, 0.759]}, "uniaxial_stress_along_[1 0 0]_unless_another_is_named": {"strain_%": [-1.0, 0.0, 1.0], "stress_GPa": [-3.38, 0.0, 3.43], "volume_change_per_unit_strain": 0.46, "band_gap_eV": [5.732, 5.784, 5.831], "charge_+1": {"direction": ["[0 1 0]", null, "[1 0 0]"], "change_in_formation_energy_meV": [64, 0, -69], "the_same_at_the_conduction_band_meV": [13, 0, -21], "mean_distance_from_Al_to_its_4_nearest_N_Å": [1.857, 1.861, 1.865], "mean_distance_from_O_to_its_1_nearest_N_Å": [1.441, 1.443, 1.44]}, "charge_0": {"direction": ["[0 1 0]", null, "[1 0 0]"], "change_in_formation_energy_meV": [36, 0, -47], "mean_distance_from_Al_to_its_4_nearest_N_Å": [1.854, 1.858, 1.862], "mean_distance_from_O_to_its_1_nearest_N_Å": [1.427, 1.428, 1.426]}, "charge_-1": {"direction": ["[1 1 0]", null, "[0 1 0]"], "change_in_formation_energy_meV": [4, 0, -88], "mean_distance_from_Al_to_its_4_nearest_N_Å": [1.871, 1.873, 1.88], "mean_distance_from_O_to_its_1_nearest_N_Å": [1.479, 1.479, 1.48]}, "(+1/0)_above_the_valence_band_eV": [0.033, 0.061, 0.083], "(0/-1)_above_the_valence_band_eV": [0.674, 0.706, 0.665]}}, "run_times": ["HSE06 relaxation and search for lower states of the perfect supercell, in the DFT code (168 atoms): 25 s on one H200.", "HSE06 relaxation and search for lower states, in the DFT code, 3 runs (169 atoms): 25 to 35 s each on one H100.", "HSE06 relaxations and searches for lower states under strain of the perfect supercell, in the DFT code, 4 runs (168 atoms): 36 to 72 s each on one H200.", "HSE06 relaxations and searches for lower states under strain, in the DFT code, 3 runs (169 atoms): 169 to 206 s each on one H100.", "HSE06 relaxations and searches for lower states under strain of the perfect supercell, in the DFT code (168 atoms): 38 s on one H100.", "DD-r²SCAN relaxation and search for lower states of the perfect supercell, in the DFT code (168 atoms): 33 s on one H100.", "DD-r²SCAN relaxation and search for lower states, in the DFT code, 3 runs (169 atoms): 34 to 63 s each on one H100.", "r²SCAN relaxation and search for lower states of the perfect supercell, in the DFT code (168 atoms): 95 s on 8 vCPUs (AMD EPYC).", "r²SCAN relaxation and search for lower states, in the DFT code, 3 runs (169 atoms): 119 to 868 s each on 8 vCPUs (AMD EPYC, Intel Xeon)."]}